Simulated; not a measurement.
{"series": "Guests in Ni₃Al, on the Al site", "what_changes": "the guest", "about": "These values are gathered from the members' own records, and the series may have further members that aren't given here. A pair of members is compared in the methods that have both. The methods disagree on it if two put it in opposite orders, each by more than any stated margin, and it's otherwise too close to tell if one is within that margin. Signs are counted likewise. A percentage is null where the mean size is within the margin. Agreement between methods doesn't show that they're right.", "quantities": [{"quantity": "the solution energy from the guest's element, with the replaced atom going to its own pure element, in eV", "methods_and_checks": ["The other methods are single points. These solution energies haven't been checked against measurements."], "members": [{"member": "Li"}, {"member": "Na"}, {"member": "Mg"}, {"member": "Si"}, {"member": "K"}, {"member": "Ca"}, {"member": "Sc"}, {"member": "Ti"}, {"member": "V"}, {"member": "Cr"}, {"member": "Mn"}, {"member": "Fe"}, {"member": "Co"}, {"member": "Cu"}, {"member": "Zn"}, {"member": "Ga"}, {"member": "Ge"}, {"member": "Y"}, {"member": "Zr"}, {"member": "Nb"}, {"member": "Ru"}, {"member": "Rh"}, {"member": "Pd"}, {"member": "Ag"}, {"member": "In"}, {"member": "Sn"}, {"member": "Sb"}, {"member": "La"}, {"member": "Hf"}, {"member": "Ta"}, {"member": "W"}, {"member": "Re"}, {"member": "Os"}, {"member": "Ir"}, {"member": "Pt"}, {"member": "Au"}, {"member": "Bi"}]}]}